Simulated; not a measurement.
{"film": "amorphous In–Ga oxide (In:Ga = 1:1)", "defect": "one added F", "series": "Added F atoms in amorphous In–Ga oxide (In:Ga = 1:1), from site to site", "method": "Plane-wave PAW DFT in our DFT code, at the one k-point (¼, ¼, ¼) and at the film's own fixed lattice. r²SCAN found the structures, with the middle of a smooth cutoff at 330 eV in the searches and then at 540 eV. HSE06, DD-PBE0 and HISS are single points at those structures, at 510 eV. DD-PBE0 has 1/ε∞ = 0.275 of exact exchange, by the film's calculated ε∞, and HISS is a double range-separated hybrid. An even number of electrons was relaxed without spin, and then tested for a lower magnetic state in r²SCAN, but not in the hybrids. \"HSE06, relaxed\" is no single point, but has each structure converged again in HSE06. At each charge DFT relaxed starting structures about the site. Where a first round of those gave a form of the wanted sort, with an even number of electrons, a learned potential proposed more. The lowest form of that sort was taken, which needn't be the lowest in the cell. Where hops were searched, it then settled, step by step, into any lower minimum that it reaches with its charge kept, either over less than 0.2 eV or, if that minimum is no hop away, by a way no higher than its lowest hop. The film wasn't annealed about it. Only the ion F⁻ was searched, between the film's atoms or in the place of an O that it pushes out. The first starts lay within about 3.5 Å of the chosen O, and were followed wherever they relaxed to. A hop moves the defect by over 1.5 Å, or changes which anions are bonded to each other. It keeps its charge all the way, and in r²SCAN has a barrier back of at least 0.15 eV. Ways on which the charge leaves for a band weren't aimed at, and don't count. A move of under 2.5 Å counts only if the ion both loses a metal and gains one. Changing places with an O was hardly searched. A hop may only cross the void that it's in, and leaving that can take several times as much, so the lowest doesn't show how mobile it is. A hop's barrier is r²SCAN's highest saddle over the start, with no zero-point energy or correction for images. Where it has several, those within 0.1 eV of that one were tested too, and some lower ones, as where its prefactor is large. Its rate adds the waiting time over any of them that lengthens the wait by a quarter or more in some method. An untested one may still be the slowest. A rate is along that one way, and counts no time in any minimum but the start. A hop's end may fall further. A single hop may be undone, so these aren't the activation energies of diffusion. Climbing-image nudged elastic bands (NEBs) ran towards the likeliest neighbouring minima. A saddle was sought at each hump, and any that converged was relaxed down both sides, until saddles, or NEBs with no hump, joined the two ends, or a few rounds had run. The lowest hops found are given, with each sort of end in turn. Rates are from harmonic transition-state theory with quantum modes and no thermal expansion, times Skodje and Truhlar's tunnelling factor for a parabolic barrier. A prefactor is one saddle's rate divided by exp(−barrier/kT), so it includes the zero-point energy, which the barrier leaves out. Every method's rate has r²SCAN's prefactor, in which any other mode within 15 cm⁻¹ of zero counts as 15. The modes are the whole cell's, at the lower cutoff. Structures and charges are r²SCAN's. A way that was still unjoined after a few rounds of NEBs was dropped, unless those put it under every joined hop, in which case more were run. In, Ga and Zn count as bonded to O, F or N within 2.65, 2.35 and 2.5 Å, and to Cl within 0.35 more. Two anions are bonded within 2.1 Å, or 2.3 with Cl. A metal's count of O leaves out an added O₂. Its bond to O is broken or made if it passes that length by 0.15 Å on both sides.", "film's_making": "The film is modelled by 8 cubic, periodic and stoichiometric cells of 180 atoms, with no surface and no hydrogen of their own. A learned potential cooled each from a melt, at 10 K/ps from 1,900 to 700 K, at no pressure. r²SCAN relaxed the cells to zero pressure, though a cube keeps a shear stress of about 1 GPa, and aged them: it put a vacancy (neutral, and +2) or a proton at each O, or a hydride beside each metal atom, relaxed, undid that and relaxed again, and kept any form that was over 0.04 eV lower with no O–O or metal–metal bond. A wider search can still find lower ones. A sputtered or ALD film isn't made so, and its structure may differ.", "known_errors": "At 14 sites of seven such defects in two compositions, r²SCAN's search was repeated with about twice the starts and paths. Two, of F and Cl in an O's place, found lower starts and hadn't ended. Of the others' 14 lowest barriers, eight stayed within 0.05 eV, and six fell, by 3 to 23%, so a lower hop is often missed. Converged again in cells four times as large, in r²SCAN at the lower cutoff, 13 barriers moved by 0.06 eV (root mean square; 4% of their mean), and one of them by about 20%. Another, which moves 26 atoms, didn't converge there. At the same structures, 94 r²SCAN barriers, none of them O₂'s, differed in VASP by 0.05 eV (root mean square; 4% of their mean), and the oxide ion's by 9%. Against the RPA at the same structures, 131 barriers of F, Cl, N₂ and the oxide ion differed by 8% in r²SCAN, 4% in HSE06, 5% in DD-PBE0 and 14% in HISS (root mean squares, over their mean of 1.3 eV). These defects' prefactors weren't tested, and nor was the harmonic approximation.", "lab_check": "We know of no measured barrier or rate that is surely this defect's, so these values are unchecked.", "cell": {"atoms": "In36 Ga36 O108", "side_Å": 13.14, "film's_density_g/cm³": 6.02}, "site": "cell 1, site 140, an O that was chosen at random, apart from its cell's others", "charges": [{"charge": "−1", "start": {"it_is": "a fluoride ion", "its_anions": [{"atom": "F", "its_metals_(and_how_many_O_each_has)": "In at 2.17 Å (5 O), In at 2.18 Å (6 O), In at 2.24 Å (5 O)", "Bader_charge_e": -0.8}]}, "search": "21 relaxations at neighbouring places, 27 NEBs and 27 saddles, some of which may be the same", "hops": [{"hop": "F moves to another place", "its_move_Å": 2.83, "its_metals": {"kept": "In", "lost": "In2", "gained": "InGa"}, "saddles_on_the_way": 2, "film's_change": {"furthest_move": "F by 2.83 Å", "move_over_0.5_Å": "1 F and 5 O", "bonds_broken": "2 In–O and 1 Ga–O", "bonds_made": "2 In–O and 2 Ga–O"}, "saddle": {"its_unstable_mode_moves_most": "O", "its_anions": [{"atom": "F", "its_metals_(and_how_many_O_each_has)": "Ga at 1.90 Å (3 O), In at 2.32 Å (6 O)", "Bader_charge_e": -0.8}], "moving_O's_metals": "Ga at 2.00 Å (5 O), In at 2.09 Å (5 O), In at 2.37 Å (6 O)", "atoms_within_3.5_Å_of_the_moving_O_xyz": "O 0.00 0.00 0.00; Ga -0.76 -1.54 -1.02; In -1.05 1.81 -0.10; Ga 1.61 0.39 -1.68; In 1.73 0.53 1.53; O 1.18 -1.54 -1.63; Ga -0.60 -1.54 1.93; O -1.92 -1.61 0.55; F -0.05 0.91 -2.44; O 2.56 0.99 -0.27; O 0.00 2.28 1.67; O 0.25 -0.14 2.90; O 0.50 -2.80 1.11; O -2.74 1.12 -1.10; In 2.34 -2.31 0.13; O -1.77 -1.15 -2.60", "imaginary_wavenumber_cm⁻¹": 105}, "end": {"it_is": "a fluoride ion", "its_anions": [{"atom": "F", "its_metals_(and_how_many_O_each_has)": "Ga at 1.92 Å (4 O), In at 2.32 Å (5 O), In at 2.45 Å (6 O)", "Bader_charge_e": -0.81}]}, "end_over_the_start_eV": {"r²SCAN": 0.73, "HSE06": 0.86, "DD-PBE0": 0.91, "HISS": 1.15, "HSE06, relaxed": 0.86}, "barrier_eV": {"r²SCAN": 0.91, "HSE06": 1.02, "DD-PBE0": 1.07, "HISS": 1.32, "HSE06, relaxed": 1.03}, "barrier's_range_across_methods": {"eV": 0.41, "percent_of_their_mean": 38}, "zero-point_change_eV": -0.08, "rates": {"100 °C": {"prefactor_THz": 400.0, "log10_of_the_rate_per_second": {"r²SCAN": 2.2, "HSE06": 0.8, "DD-PBE0": 0.1, "HISS": -3.2, "HSE06, relaxed": 0.7}, "range_in_decades": 5.5}, "250 °C": {"prefactor_THz": 290.0, "log10_of_the_rate_per_second": {"r²SCAN": 5.6, "HSE06": 4.6, "DD-PBE0": 4.1, "HISS": 1.7, "HSE06, relaxed": 4.5}, "range_in_decades": 3.9}, "400 °C": {"prefactor_THz": 250.0, "log10_of_the_rate_per_second": {"r²SCAN": 7.6, "HSE06": 6.7, "DD-PBE0": 6.4, "HISS": 4.5, "HSE06, relaxed": 6.7}, "range_in_decades": 3.0}}}, {"hop": "F moves to another place", "its_move_Å": 2.47, "its_metals": {"kept": "In2", "lost": "In", "gained": "In"}, "saddles_on_the_way": 1, "film's_change": {"furthest_move": "F by 2.47 Å", "move_over_0.5_Å": "1 F, 3 O and 1 Ga", "bonds_broken": "1 In–O", "bonds_made": "3 In–O and 1 Ga–O"}, "saddle": {"its_unstable_mode_moves_most": "F", "its_anions": [{"atom": "F", "its_metals_(and_how_many_O_each_has)": "In at 2.03 Å (5 O), In at 2.10 Å (5 O), In at 2.31 Å (5 O)", "Bader_charge_e": -0.8}], "atoms_within_3.5_Å_of_the_moving_F_xyz": "F 0.00 0.00 0.00; In -0.93 0.55 -1.71; In 1.13 0.65 1.64; In 0.08 -2.28 -0.37; O 0.35 -1.65 1.72; O 0.25 -1.15 -2.25; O 1.46 2.17 0.29; O -0.75 0.66 2.51; O -2.01 -1.54 -1.14; O -2.61 1.23 -0.70; O 0.20 2.19 -2.32; Ga -1.11 -1.32 2.83; In -2.78 1.21 1.56", "imaginary_wavenumber_cm⁻¹": 71}, "end": {"it_is": "a fluoride ion", "its_anions": [{"atom": "F", "its_metals_(and_how_many_O_each_has)": "In at 2.12 Å (5 O), In at 2.20 Å (5 O), In at 2.46 Å (6 O)", "Bader_charge_e": -0.8}]}, "end_over_the_start_eV": {"r²SCAN": 1.09, "HSE06": 1.17, "DD-PBE0": 1.19, "HISS": 1.35, "HSE06, relaxed": 1.17}, "barrier_eV": {"r²SCAN": 1.31, "HSE06": 1.35, "DD-PBE0": 1.35, "HISS": 1.45, "HSE06, relaxed": 1.35}, "barrier's_range_across_methods": {"eV": 0.15, "percent_of_their_mean": 11}, "zero-point_change_eV": -0.02, "rates": {"100 °C": {"prefactor_THz": 7.2, "log10_of_the_rate_per_second": {"r²SCAN": -4.8, "HSE06": -5.3, "DD-PBE0": -5.3, "HISS": -6.8, "HSE06, relaxed": -5.4}, "range_in_decades": 2.0}, "250 °C": {"prefactor_THz": 7.0, "log10_of_the_rate_per_second": {"r²SCAN": 0.3, "HSE06": -0.1, "DD-PBE0": -0.1, "HISS": -1.2, "HSE06, relaxed": -0.2}, "range_in_decades": 1.4}, "400 °C": {"prefactor_THz": 7.0, "log10_of_the_rate_per_second": {"r²SCAN": 3.1, "HSE06": 2.8, "DD-PBE0": 2.8, "HISS": 2.0, "HSE06, relaxed": 2.7}, "range_in_decades": 1.1}}}], "barriers_of_the_other_hops_that_were_found,_in_r²SCAN_at_the_lower_cutoff_eV": [1.59, 1.81, 2.13, 2.14]}], "note_on_the_runs": "A run of rough relaxations has up to four, with the time of all and the steps of the longest.", "run_times": ["rough r²SCAN relaxations of a search, in our DFT code, 6 runs (181 atoms): 407 to 777 s each on 4 vCPUs (AMD EPYC, Intel Xeon).", "rough r²SCAN bands, with their saddles and descents, in our DFT code, 27 runs (181 atoms): 373 to 6,332 s each on 4 vCPUs (AMD EPYC, Intel Xeon).", "r²SCAN saddle search and single point, in our DFT code, 2 runs (181 atoms): 259 to 510 s each on 8 vCPUs (AMD EPYC, Intel Xeon).", "single points in HSE06, DD-PBE0, HISS, with the search for lower states, in our DFT code, 2 runs (181 atoms): 43 to 47 s each on one H100.", "HSE06 saddle search and single point, in our DFT code (181 atoms): 37 s on one H100.", "r²SCAN relaxation and single point, in our DFT code, 2 runs (181 atoms): 239 to 701 s each on 8 vCPUs (AMD EPYC, Intel Xeon).", "HSE06 relaxation and single point, in our DFT code (181 atoms): 30 s on one H100.", "the whole cell's rough r²SCAN force constants, by finite differences, in our DFT code, 2 runs (181 atoms): 252 to 280 s each on one H100.", "the whole cell's rough r²SCAN force constants, by finite differences, in our DFT code (181 atoms): 20,733 s on 4 vCPUs (Intel Xeon).", "single points in HSE06, DD-PBE0, HISS, with the search for lower states, in our DFT code, 2 runs (181 atoms): 733 to 1,213 s each on 16 vCPUs (AMD EPYC, Intel Xeon).", "HSE06 saddle search and single point, in our DFT code (181 atoms): 769 s on 16 vCPUs (AMD EPYC).", "HSE06 relaxation and single point, in our DFT code (181 atoms): 805 s on 16 vCPUs (Intel Xeon)."]}